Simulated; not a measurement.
{"property": "local vibrational modes of a defect", "host": "wurtzite GaN", "formula": "GaN", "defect": "As on a site of N paired with P on a site of N", "symbol": "As_N–P_N", "charge": "+1", "space_group_of_the_host": "P6_3mc", "series": ["Local modes of P on a site of N paired with another defect, in wurtzite GaN", "Local modes of As_N–P_N in wurtzite GaN, by charge", "Local modes of As_N–P_N(+1) across hosts"], "method": "Every value is calculated by DFT, and not measured, in the plane-wave PAW program VASP 6.6.1, and is in the meta-GGA r²SCAN unless it's under another method's name. The cell has 72 sites, on the lattice of r²SCAN in our DFT code, with one mean-value k-point, a cutoff of 500 eV and the PAW files As_GW, Ga_d_GW, N_GW_new and P_GW. Its charge has a uniform background, and its forces no correction for that. Each run began with a rough one in PBEsol, from neutral atoms, whose mismatch in charge can set off a BRMIX warning there. The form and spin that it starts from were the lowest at this charge in HSE06, in a search of many sites, shapes and spins in our DFT code, on an earlier build, in which this charge is stable for some Fermi levels. That leaves out states whose carrier spreads into the host's bands. Such a search misses a lower form in about 4% of cases. r²SCAN relaxed that start, and moved the light atom (P#1) by ±0.02 Å along three axes. The other force constants began as the perfect supercell's in r²SCAN, with guessed springs for new bonds. Those that a local mode needs were then calculated, by further moves along it, until at least 95% of it lay along calculated moves. That analysis is by our own code. To compare methods, the screened hybrid HSE06 and the GGAs PBEsol and RPBE were each set to relax the defect in that cell, and to move it there along the highest of those modes, up to three (only the highest of a degenerate set), allowing for a small change in their shape. All keep that one lattice. Each method's own would change its values. There is no dispersion term, spin–orbit coupling, temperature or zero-point expansion of the lattice.", "lab_check": "For modes of heavier atoms, r²SCAN passed a check against 45 measured lines in semiconductors, with none in an oxide. It found no mode for one. Its harmonic values of the rest were 2.0% off on average and 9% at worst, and its changes between defects in one host were 8% off, with the right sign in 269 of the 270 that were over 3%. HSE06 was about 2% off, and PBEsol and RPBE 3 to 4% too low. Over both H and heavier atoms, 45 isotope shifts were 4.6% off. Most of the measured lines were read in abstracts, reviews and tables, and no mode in a gap of the host's bands was among them.", "known_error": "In 95 defects in oxides, nitrides and other crystals with wide gaps, a cell of about twice this size changed local modes by 0.5% on average and 2.6% at most, but for one that relaxed otherwise. A 2×2×2 k-mesh changed those of about 120 defects by 0.2% on average and 3% at most. Harder PAW files at 950 eV changed 115 defects' modes by 0.5% on average and 7% at most. Moving every atom changed three defects' by at most 0.2%. A mode near a band's edge can count as local in one cell and not in another, and one can be missed if it's weakly localised, above all in a gap, or if it lies mostly on a displaced neighbour. Under 1,000 cm⁻¹ HSE06's values, which come from its forces, are now and then rough. ", "definitions": "A local mode here lies outside the perfect crystal's phonon bands (over 1% above their top, or in a gap and 2.5% clear of them), and has at least 30% of its kinetic energy on the light atoms and their neighbours. The defect's other atoms may have modes of their own, which are given apart, and only where they were calculated and lie over 2% above the bands. The point group is that of the atoms within about 3 Å of the defect, to 0.05 Å. Modes that it makes degenerate are given as one, at their mean, since the cell's shape and its k-points can split them, and can lower the point group too. Wavenumbers are harmonic unless they're called anharmonic, and are for each element's commonest isotope. Whether a mode shows in infrared absorption or Raman scattering isn't calculated. A light atom's force constants and own wavenumbers are with every other atom held, along its three principal axes, and aren't lines of a spectrum. Its quartiles are those of the wavenumbers among which its kinetic energy along that axis is shared once all atoms move. Inside the host's bands these are rough, since they rest mostly on the perfect crystal's force constants, and are no sharp lines. A small v is a vacancy.", "notes": ["In the search this charge was stable over less than 0.15 eV of Fermi levels in HSE06, so it may not occur in equilibrium."], "structure_in_r²SCAN": {"shape": "One As lies on a 4-fold site of N, with 4 Ga at 2.27 to 2.32 Å. One P lies on a 4-fold site of N, with 4 Ga at 2.21 to 2.26 Å. Those two atoms are 3.06 Å apart.", "point_group": "C1", "atoms_Å": {"P#1": "0.000 0.000 0.000", "Ga#2": "-1.482 1.320 0.974", "Ga#3": "0.028 -2.075 0.780", "Ga#4": "0.036 0.030 -2.223", "Ga#5": "1.831 1.065 0.776", "As#6": "-3.063 0.007 -0.019"}, "largest_force_left_eV/Å": 0.003}, "electrons_in_r²SCAN": {"net_spin_μB": 1, "moments_in_the_atoms'_spheres_μB": {"P#1": 0.16, "Ga#2": 0.05, "As#6": 0.19}, "least_gap_within_one_spin_at_the_k_point_eV": 0.96, "energies_of_other_net_spins_above_it_unrelaxed_eV": {"3 μB": 3.48}}, "top_of_the_host's_phonon_bands_in_r²SCAN": "742 cm⁻¹, from the force constants of a perfect cell of 156 sites. Those lack the long-range field of the longest longitudinal optical waves, which may lie higher, or in a gap. Without that field a gap among the optical bands can also close, and a mode in it then isn't listed.", "local_modes": [{"r²SCAN_wavenumber_cm⁻¹": 476, "degeneracy": 1, "lies": "in the gap between the host's phonon bands, from 342 to 538 cm⁻¹", "shares_of_its_kinetic_energy": {"P#1": 0.76, "Ga#2": 0.09, "Ga#4": 0.09}, "moves_for_a_longest_of_1": {"P#1": "0.22 -0.55 -0.80", "Ga#2": "-0.12 0.15 0.13", "Ga#3": "-0.01 0.07 0.01", "Ga#4": "-0.01 0.01 0.23", "Ga#5": "0.07 0.04 0.04"}, "changes_of_bonds_with_those_moves": {"P#1–Ga#2": 1.06, "P#1–Ga#3": -0.3, "P#1–Ga#4": -1.03, "P#1–Ga#5": 0.45}, "direction_of_P#1's_move": "36° from the c axis", "by_method_cm⁻¹": {"r²SCAN": 476, "HSE06": 474, "PBEsol": 464, "RPBE": 472}, "methods'_range_as_%_of_their_mean": 2.5}, {"r²SCAN_wavenumber_cm⁻¹": 469, "degeneracy": 1, "lies": "in the gap between the host's phonon bands, from 342 to 538 cm⁻¹", "shares_of_its_kinetic_energy": {"P#1": 0.76, "Ga#3": 0.15, "Ga#4": 0.05}, "moves_for_a_longest_of_1": {"P#1": "-0.09 0.81 -0.58", "Ga#2": "0.04 -0.08 -0.01", "Ga#3": "0.00 -0.27 0.12", "Ga#4": "0.00 -0.02 0.17"}, "changes_of_bonds_with_those_moves": {"P#1–Ga#2": -0.37, "P#1–Ga#3": 1.26, "P#1–Ga#4": -0.76, "P#1–Ga#5": -0.14}, "direction_of_P#1's_move": "55° from the c axis", "by_method_cm⁻¹": {"r²SCAN": 469, "HSE06": 467, "PBEsol": 456, "RPBE": 465}, "methods'_range_as_%_of_their_mean": 2.8}, {"r²SCAN_wavenumber_cm⁻¹": 401, "degeneracy": 1, "lies": "in the gap between the host's phonon bands, from 342 to 538 cm⁻¹", "motion": "It mainly stretches Ga#5–P#1.", "shares_of_its_kinetic_energy": {"P#1": 0.67, "Ga#5": 0.16, "Ga#2": 0.1}, "moves_for_a_longest_of_1": {"P#1": "-0.96 -0.22 -0.15", "Ga#2": "0.07 -0.20 -0.15", "Ga#3": "0.02 0.07 -0.03", "Ga#4": "0.01 0.00 0.07", "Ga#5": "0.26 0.16 0.12", "As#6": "0.08 0.04 0.04"}, "changes_of_bonds_with_those_moves": {"P#1–Ga#2": -0.68, "P#1–Ga#3": -0.22, "P#1–Ga#4": -0.21, "P#1–Ga#5": 1.27}, "direction_of_P#1's_move": "81° from the c axis", "by_method_cm⁻¹": {"r²SCAN": 401, "HSE06": 391, "PBEsol": 389, "RPBE": 395}, "methods'_range_as_%_of_their_mean": 3.1}], "light_atoms_in_r²SCAN": [{"atom": "P#1", "neighbours_Å": {"Ga#2": 2.211, "Ga#3": 2.217, "Ga#4": 2.223, "Ga#5": 2.256}, "principal_axes": [{"axis": "-0.17 0.41 0.90", "force_constant_eV/Å²": 22.0, "own_wavenumber_cm⁻¹": 440, "quartiles_cm⁻¹": [480, 480, 480]}, {"axis": "-0.11 0.90 -0.43", "force_constant_eV/Å²": 21.0, "own_wavenumber_cm⁻¹": 429, "quartiles_cm⁻¹": [470, 470, 470]}, {"axis": "0.98 0.17 0.11", "force_constant_eV/Å²": 14.3, "own_wavenumber_cm⁻¹": 354, "quartiles_cm⁻¹": [270, 400, 400]}]}], "bonds_by_method_Å": {"mean from P#1 to Ga#2, Ga#3, Ga#4 and Ga#5": {"r²SCAN": 2.227, "HSE06": 2.237, "PBEsol": 2.23, "RPBE": 2.229}}, "host_crystal": {"primitive_cell_Å": ["3.1839 0.0000 0.0000", "-1.5920 2.7574 0.0000", "0.0000 0.0000 5.1846"], "supercell_matrices": {"72 sites": [[-2, 1, 1], [2, -1, 1], [3, 3, 1]]}}, "run_times": ["r²SCAN relaxation, force constants and local modes, in VASP, in the small cell (72 atoms): 4,476 s on 16 vCPUs (Intel Xeon).", "HSE06 relaxation and displacements, in VASP, in the small cell (72 atoms): 5,166 s on 32 vCPUs (Intel Xeon).", "PBEsol relaxation and displacements, in VASP, in the small cell (72 atoms): 1,708 s on 16 vCPUs (AMD EPYC).", "RPBE relaxation and displacements, in VASP, in the small cell (72 atoms): 1,047 s on 16 vCPUs (Intel Xeon).", "r²SCAN single point at another spin, in VASP, in the small cell (72 atoms): 522 s on 16 vCPUs (AMD EPYC)."]}